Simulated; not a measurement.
{"formula": "FrSbO3", "space_group": "R-3", "property": "Bader charges", "method": {"name": "r²SCAN+rVV10, with Bader's analysis of the density", "program": "our DFT code", "known_error": "In our tests on over 100 crystals, our DFT code's and VASP's mean charges of an element differed by 0.01 e in the median, and by about 0.3 e at most, in perchlorates, where our DFT code's match a calculation with all the electrons."}, "notes": ["A Bader charge is not an oxidation state: in a salt it's usually smaller, and in an alloy it also counts how the atoms share the space.", "Our own script averages the atoms' charges, and gives any maximum of the density on a bond between two like atoms of a non-metal or metalloid to those atoms.", "The values leave out spin–orbit coupling.", "The remaining notes are on the crystal's structure and ground state.", "Nearly all the compounds of Fr from which the hull is built are copies of like elements' compounds, so a missing competing phase is likelier than usual.", "The gap in r²SCAN+rVV10 is typically 20 to 30% too narrow, by our tests."], "structure": {"cell": {"a": 5.394, "c": 25.572}, "sites": [["Fr", "6c", 0, 0, 0.1152], ["Sb", "6c", 0, 0, 0.3334], ["O", "18f", 0.0002, 0.3996, 0.9555]], "relaxed_in": "r²SCAN+rVV10", "starting_structure": "a guess, made by putting other elements into another crystal's structure, with its cell estimated from like compounds, by learned potentials and a fit to DFT's volumes"}, "values": {"mean_charges_e": {"Fr": 0.87, "Sb": 3.02, "O": -1.3}, "mean_basin_volumes_Å3": {"Fr": 43.5, "Sb": 9.4, "O": 16.5}}, "ground_state": {"method": "r²SCAN+rVV10", "program": "our DFT code", "energy_above_hull_meV_per_atom": 0, "magnetic_order": "none"}, "notes_on_the_results": {"notes": ["The basins leave out 5% of the cell, where the density is under 0.001 electrons per bohr³."]}, "run_times": {"this_property": ["Our DFT code, r²SCAN+rVV10 single point with Bader charges (10 atoms, 196 k-points): 40 s on 4 vCPUs (Intel Xeon)."]}}